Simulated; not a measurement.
{"formula": "BiPt2Se3", "space_group": "P-3m1", "property": "plasma frequency and Fermi velocity", "method": {"name": "r²SCAN+rVV10", "program": "The DFT code and BoltzTraP2 26.3.1", "known_error": "In our tests on 28 metals, its plasma frequencies missed the measured ones by 13% in the median and were mostly too high, most of all in the magnets Fe and FeSn, at 1.7 and 2.6 times the measured."}, "notes": ["BoltzTraP2 interpolated the bands from 619 irreducible k-points. The sums over the Fermi surface are at 300 K, without spin–orbit coupling. The plasma frequency is Drude's, unscreened. All electrons are taken to have one mean free path λ, which isn't calculated. Correlations that make electrons heavier are left out."], "values": {"plasma_frequency_eV": 4.52, "rms_fermi_velocity_1e5_m_per_s": 6.91, "resistivity_times_mean_free_path_1e-16_ohm_m2": 17.4, "lowest_plasma_frequency_eV": 4.33, "highest_plasma_frequency_eV": 4.61, "resistivity_times_mean_free_path_along_best_axis_1e-16_ohm_m2": 17.0, "resistivity_times_mean_free_path_along_worst_axis_1e-16_ohm_m2": 18.4}, "structure": {"cell": {"a": 7.678, "c": 5.176}, "sites": [["Bi", "2d", "1/3", "2/3", 0.3371], ["Pt", "1a", 0, 0, 0], ["Pt", "3e", 0.5, 0, 0], ["Se", "6i", 0.172, 0.828, 0.7654]], "relaxed_in": "r²SCAN+rVV10", "starting_structure": "a guess, made by putting other elements into a known structure and scaling its cell"}, "ground_state": {"method": "r²SCAN+rVV10", "program": "dft", "energy_above_hull_meV_per_atom": 41, "magnetic_order": "none"}, "notes_on_the_results": {"notes": ["The plasma frequency is 4.61 eV in the ab plane and 4.33 along c, with a root mean square of 4.52. On their own k-mesh, these sums have 0.36 states per eV and atom at the Fermi level.", "The resistivity times λ is 17.0 × 10⁻¹⁶ Ω m² in the ab plane and 18.4 along c, with a harmonic mean of 17.4."]}, "run_times": {"this_property": ["r²SCAN+rVV10 single point with band energies, 7 runs (12 atoms, 200 k-points): from 7 s (bands at 44 k-points) to 36 s (bands at 320 k-points) on 16 vCPUs, summing to 3.0 min.", "BoltzTraP2, band interpolation and Boltzmann transport, 4 runs (12 atoms, 5 bands): from 4 s (44 irreducible k-points) to 6 s (619 irreducible k-points) on 4 vCPUs (AMD EPYC), summing to 20 s.", "Together these used 49 vCPU-minutes."]}}